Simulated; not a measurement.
{"formula": "RuOF3", "space_group": "P2_12_12_1", "property": "phonon spectrum", "method": {"name": "harmonic phonons by finite displacements in r²SCAN", "program": "The DFT code for the forces and phonopy 4.13 for the dynamical matrices, with our own scripts for the force constants, their interpolation and the sums", "known_error": "In our tests of r²SCAN on magnetic insulators, mostly with a U, the highest optical frequency at Γ, without any longitudinal shift, was typically 1% from the measured one and at worst 35% (17 crystals), and the entropy, which lacks the spins' part, up to 22% too low (4). Those tests had phonopy's usual interpolation, and not this one, which hasn't been tested against measurement. It's least sure for the softest sound waves, which it can make too stiff or too soft, and so for the displacements, above all in layers, chains or molecules."}, "notes": ["The force constants are from frozen waves at 8 distinct wavevectors, on a superlattice that is at least 9 Å across.", "The LO–TO splitting is from Born charges and ε∞ found by perturbation theory with PBEsol+U, on the crystal as relaxed in PBEsol+U, with a U of 3.5 eV on Ru, so the longitudinal modes and the highest frequency are less sure than the rest.", "The optical frequencies at Γ are without the shift of the longitudinal modes.", "On a superlattice under 10 Å across the displacements may be off by 5% or more, since it has few of the long waves on which they rest.", "The sums over the modes are given whether or not the crystal survives to each temperature, and leave out anharmonicity, thermal expansion and the spins' part.", "An instability between the calculated wavevectors could be missed, as could a weak one to a uniform strain.", "The Debye temperature is that of a Debye spectrum with the same mean frequency, and can lie far from the usual one, which rests on the sound waves.", "Wavevectors q are in the reciprocal axes of the conventional cell.", "The remaining notes are on the crystal's structure and ground state.", "r²SCAN can choose the wrong magnetic order, or give one to a crystal that really has none."], "caution": "The crystal's structure or ground state is in some doubt; see the notes after the results.", "values": {"has_imaginary_modes": false, "highest_frequency_cm-1": 864, "optical_frequencies_at_gamma_cm-1": [53, 88, 97, 111, 115, 130, 134, 143, 154, 159, 170, 181, 198, 199, 215, 215, 227, 240, 240, 253, 261, 275, 277, 286, 297, 300, 322, 323, 328, 331, 333, 348, 366, 375, 379, 383, 388, 389, 390, 433, 447, 466, 469, 480, 528, 639, 650, 651, 658, 671, 675, 684, 685, 810, 814, 855, 856], "highest_longitudinal_frequency_at_gamma_cm-1": 864, "frequencies_at_zone_boundary_cm-1": {"q = (0, 0, 1/2)": [43, 43, 55, 55, 88, 88, 105, 105, 129, 129, 143, 143, 160, 160, 194, 194, 208, 208, 221, 221, 245, 245, 252, 252, 279, 279, 294, 294, 308, 308, 322, 322, 336, 336, 358, 358, 379, 379, 383, 383, 391, 391, 445, 445, 467, 467, 536, 536, 653, 653, 661, 661, 680, 680, 684, 684, 812, 812, 857, 857], "q = (0, 1/2, 1/2)": [68, 68, 74, 74, 118, 118, 125, 125, 145, 145, 159, 159, 184, 184, 185, 185, 202, 202, 213, 213, 247, 247, 262, 262, 278, 278, 285, 285, 293, 293, 294, 294, 335, 335, 340, 340, 391, 391, 401, 401, 413, 413, 423, 423, 468, 468, 489, 489, 640, 640, 658, 658, 667, 667, 682, 682, 856, 856, 859, 859], "q = (1/2, 0, 0)": [69, 69, 94, 94, 100, 100, 111, 111, 127, 127, 130, 130, 167, 167, 175, 175, 198, 198, 211, 211, 246, 246, 264, 264, 278, 278, 288, 288, 301, 301, 327, 327, 336, 336, 367, 367, 375, 375, 383, 383, 393, 393, 441, 441, 473, 473, 501, 501, 645, 645, 655, 655, 688, 688, 703, 703, 812, 812, 857, 857], "q = (1/2, 0, 1/2)": [70, 70, 70, 70, 113, 113, 118, 118, 122, 122, 131, 131, 172, 172, 178, 178, 200, 200, 202, 202, 251, 251, 263, 263, 280, 280, 280, 280, 304, 304, 326, 326, 336, 336, 366, 366, 378, 378, 384, 384, 393, 393, 440, 440, 472, 472, 499, 499, 646, 646, 653, 653, 693, 693, 696, 696, 812, 812, 856, 856], "q = (0, 1/2, 0)": [73, 73, 86, 86, 109, 109, 130, 130, 132, 132, 168, 168, 174, 174, 189, 189, 199, 199, 216, 216, 245, 245, 270, 270, 275, 275, 285, 285, 288, 288, 300, 300, 334, 334, 341, 341, 389, 389, 400, 400, 415, 415, 423, 423, 467, 467, 492, 492, 640, 640, 658, 658, 669, 669, 680, 680, 856, 856, 860, 860], "q = (1/2, 1/2, 0)": [78, 78, 87, 87, 120, 120, 122, 122, 142, 142, 155, 155, 176, 176, 192, 192, 203, 203, 211, 211, 253, 253, 255, 255, 274, 274, 279, 279, 293, 293, 302, 302, 340, 340, 340, 340, 392, 392, 399, 399, 419, 419, 420, 420, 474, 474, 481, 481, 643, 643, 653, 653, 680, 680, 681, 681, 856, 856, 857, 857], "q = (1/2, 1/2, 1/2)": [93, 93, 93, 93, 118, 118, 118, 118, 140, 140, 140, 140, 188, 188, 188, 188, 208, 208, 208, 208, 256, 256, 256, 256, 274, 274, 274, 274, 298, 298, 298, 298, 340, 340, 340, 340, 394, 394, 394, 394, 421, 421, 421, 421, 478, 478, 478, 478, 648, 648, 648, 648, 680, 680, 680, 680, 857, 857, 857, 857]}, "dispersion_cm-1": {"(ζ, 0, 0)": {"ζ = 0": [0, 0, 0, 53, 88, 97, 111, 115, 130, 134, 144, 153, 159, 169, 181, 198, 199, 215, 215, 227, 240, 240, 254, 261, 275, 279, 286, 297, 300, 322, 323, 328, 331, 336, 349, 366, 375, 379, 385, 388, 389, 390, 433, 449, 469, 480, 505, 528, 639, 650, 658, 670, 675, 684, 685, 715, 810, 814, 856, 858], "ζ = 1/4*": [44, 46, 53, 72, 99, 100, 109, 124, 126, 132, 135, 147, 154, 175, 176, 190, 198, 211, 211, 217, 240, 243, 257, 271, 275, 281, 284, 292, 296, 314, 325, 326, 331, 340, 357, 368, 372, 381, 383, 384, 392, 393, 436, 446, 470, 478, 502, 517, 641, 649, 654, 664, 683, 687, 690, 711, 810, 813, 856, 858], "ζ = 1/2": [69, 69, 94, 94, 100, 100, 111, 111, 127, 127, 130, 130, 167, 167, 175, 175, 198, 198, 211, 211, 246, 246, 264, 264, 278, 278, 288, 288, 301, 301, 327, 327, 336, 336, 367, 367, 375, 375, 383, 383, 393, 393, 441, 441, 473, 473, 501, 501, 645, 645, 655, 655, 688, 688, 703, 703, 812, 812, 857, 857]}, "(0, ζ, 0)": {"ζ = 0": [0, 0, 0, 53, 88, 97, 111, 116, 130, 134, 143, 153, 159, 169, 181, 198, 199, 215, 215, 227, 240, 240, 253, 261, 275, 277, 286, 297, 300, 323, 323, 329, 331, 333, 348, 366, 375, 381, 383, 388, 390, 390, 433, 447, 466, 469, 480, 544, 639, 650, 651, 658, 671, 678, 685, 689, 810, 855, 856, 864], "ζ = 1/4*": [40, 45, 67, 87, 95, 116, 118, 123, 129, 131, 142, 155, 161, 176, 187, 196, 200, 210, 217, 222, 234, 248, 252, 267, 274, 278, 286, 293, 296, 304, 307, 324, 332, 335, 338, 357, 376, 389, 391, 397, 398, 403, 428, 439, 465, 470, 484, 518, 639, 646, 653, 661, 665, 676, 678, 684, 840, 853, 856, 864], "ζ = 1/2": [73, 73, 86, 86, 109, 109, 130, 130, 132, 132, 168, 168, 174, 174, 189, 189, 199, 199, 216, 216, 245, 245, 270, 270, 275, 275, 285, 285, 288, 288, 300, 300, 334, 334, 341, 341, 389, 389, 400, 400, 415, 415, 423, 423, 467, 467, 492, 492, 640, 640, 658, 658, 669, 669, 680, 680, 856, 856, 860, 860]}, "(0, 0, ζ)": {"ζ = 0": [0, 0, 0, 53, 88, 97, 112, 115, 130, 134, 143, 154, 159, 170, 181, 198, 199, 215, 215, 227, 240, 240, 253, 261, 277, 277, 286, 298, 301, 322, 323, 328, 331, 333, 348, 366, 379, 379, 383, 388, 389, 390, 444, 447, 466, 469, 528, 548, 650, 651, 658, 671, 675, 678, 684, 685, 810, 814, 855, 861], "ζ = 1/4*": [26, 30, 36, 55, 85, 96, 106, 117, 121, 133, 146, 153, 155, 162, 189, 197, 200, 215, 217, 225, 241, 243, 253, 258, 278, 279, 288, 299, 301, 318, 323, 323, 333, 337, 351, 363, 379, 379, 382, 386, 390, 391, 444, 446, 466, 468, 530, 544, 652, 652, 658, 666, 678, 679, 684, 685, 810, 813, 855, 860], "ζ = 1/2": [43, 43, 55, 55, 88, 88, 105, 105, 129, 129, 143, 143, 160, 160, 194, 194, 208, 208, 221, 221, 245, 245, 252, 252, 279, 279, 294, 294, 308, 308, 322, 322, 336, 336, 358, 358, 379, 379, 383, 383, 391, 391, 445, 445, 467, 467, 536, 536, 653, 653, 661, 661, 680, 680, 684, 684, 812, 812, 857, 857]}}, "density_of_states": {"bin_width_cm-1": 50, "percent_of_modes": [1, 7, 11, 9, 8, 13, 10, 10, 5, 6, 1, 0, 3, 10, 0, 0, 2, 5]}, "mean_frequency_cm-1": 358, "mean_frequency_by_element_cm-1": {"Ru": 286, "O": 494, "F": 336}, "debye_temperature_of_the_mean_frequency_K": 686, "widest_gap_cm-1": 95, "branch_groups": [{"branches": 20, "range_cm-1": [0, 227], "kinetic_energy_percent": {"F": 63, "Ru": 29}}, {"branches": 24, "range_cm-1": [234, 449], "kinetic_energy_percent": {"F": 55, "O": 27, "Ru": 18}}, {"branches": 4, "range_cm-1": [465, 548], "kinetic_energy_percent": {"F": 89}}, {"branches": 8, "range_cm-1": [639, 715], "kinetic_energy_percent": {"F": 82, "Ru": 17}}, {"branches": 4, "range_cm-1": [810, 864], "kinetic_energy_percent": {"O": 93}}], "zero_point_energy_meV_per_atom": 66.5, "vibrational_free_energy_meV_per_atom": {"50 K": 66, "100 K": 65, "200 K": 55, "298 K": 38, "600 K": -50, "1000 K": -222}, "vibrational_entropy_J_per_K_mol_atoms": {"50 K": 1.4, "100 K": 5.0, "200 K": 13.1, "298 K": 20.0, "600 K": 35.0, "1000 K": 47.1}, "isochoric_heat_capacity_J_per_K_mol_atoms": {"50 K": 3.0, "100 K": 8.1, "200 K": 15.4, "298 K": 19.1, "600 K": 23.1, "1000 K": 24.2}, "isochoric_specific_heat_at_298_K_J_per_g_K": 0.548, "mean_on_site_force_constant_N_per_m": {"Ru": 720, "O": 291, "F": 167}, "rms_displacement_along_one_axis_at_298_K_Å": {"Ru": 0.07, "O": 0.094, "F": 0.109}, "rms_displacement_along_one_axis_at_0_K_Å": {"Ru": 0.032, "O": 0.057, "F": 0.062}, "rms_displacement_by_axis_at_298_K_Å": {"Ru": {"a": 0.075, "b": 0.067, "c": 0.068}, "O": {"a": 0.101, "b": 0.088, "c": 0.094}, "F": {"a": 0.109, "b": 0.107, "c": 0.109}}}, "structure": {"cell": {"a": 4.95, "b": 5.409, "c": 8.999}, "sites": [["Ru", "4a", 0.1444, 0.1319, 0.1419], ["O", "4a", 0.0161, 0.4042, 0.2432], ["F", "4a", 0.0351, 0.8699, 0.7439], ["F", "4a", 0.18, 0.6361, 0.4956], ["F", "4a", 0.2221, 0.1111, 0.5179]], "relaxed_in": "r²SCAN", "starting_structure": "a guess, made by putting other elements into another crystal's structure, and relaxing or resizing it with learned potentials"}, "ground_state": {"method": "r²SCAN", "program": "dft", "energy_above_hull_meV_per_atom": 0, "magnetic_order": "antiferromagnetic"}, "notes_on_the_results": {"notes": ["For the interpolation, each force constant, apart from the dipoles' part, which is summed by Ewald's method, is shared among its pair's periodic images, with weights that fall as the seventh power of their distance, and the shares are then adjusted to meet Born and Huang's conditions of rotational invariance and zero stress. That leaves the modes at the superlattice's own wavevectors as they were calculated.", "The zone's boundary is listed only where a wave doubles the cell. The softest mode there has 54% of its kinetic energy on Ru, 31% on F and 15% on O, and moves the atoms mostly along b.", "The forces are those of its calculated antiferromagnetic order at 0 K.", "The dispersion's lines are in the reciprocal axes of the conventional cell, and run from Γ up to the wave that doubles the primitive cell. A point with * is interpolated, which is least sure for the lowest branches, and can make a real mode imaginary, or an imaginary one real. At ζ = 0 the longitudinal modes have their shift for that direction. On a superlattice under 10 Å across, a low mode with * can be off by half or more, as one was in our test of HfVGe.", "The remaining notes are on the crystal's structure and ground state.", "Without a U, the gap in r²SCAN of a compound with moments on an open d shell can be several times too narrow.", "The ground state leaves out spin–orbit coupling, which is strong on Ru, and can change or remove the moments, and with them the order and any gap."]}, "run_times": {"this_property": ["r²SCAN single point, 136 runs (spin-polarised): from 37 s (20 atoms, 256 k-points) to 3.0 min (40 atoms, 128 k-points) on 16 vCPUs, summing to 4.5 h.", "PBEsol+U single point (20 atoms, 48 k-points, spin-polarised): 20 s on 4 vCPUs (AMD EPYC).", "PBEsol+U single point (20 atoms, 150 k-points, spin-polarised): 20 s on 16 vCPUs (AMD EPYC).", "PBEsol+U relaxation (20 atoms, 48 k-points, spin-polarised, 9 steps): 27 s on 16 vCPUs (AMD EPYC).", "PBEsol+U single point with band energies, 2 runs (20 atoms, 150 k-points, spin-polarised): 25 s (bands at 42 k-points) and 35 s (bands at 95 k-points) on 16 vCPUs (AMD EPYC).", "PBEsol+U DFPT permittivity and Born charges with their ground state (20 atoms, 90 k-points, further k-points of its own for the field's response, spin-polarised): 86 s on 16 vCPUs (AMD EPYC).", "phonopy, phonon spectrum and thermal properties from given force constants (20 atoms): 6 s on 4 vCPUs (AMD EPYC).", "phonopy, phonon spectrum and thermal properties from given force constants (20 atoms): 43 s on 1 vCPU (Intel Xeon).", "phonopy, phonon density of states from given force constants (20 atoms): 11 s on 1 vCPU (Intel Xeon).", "phonopy, phonon dispersion from given force constants (20 atoms): 1 s on 1 vCPU (Intel Xeon).", "Together these used 73 vCPU-hours."]}}